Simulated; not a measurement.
{"film": "amorphous InGaZnO₄ of low density (4.75 g/cm³)", "defect": "one F in place of an O", "series": "F atoms in place of O in amorphous InGaZnO₄ of low density (4.75 g/cm³), from site to site", "method": "Plane-wave PAW DFT in our DFT code, at the one k-point (¼, ¼, ¼) and at the film's own fixed lattice. r²SCAN found the structures, with the middle of a smooth cutoff at 330 eV in the searches and then at 540 eV. HSE06, DD-PBE0 and HISS are single points at those structures, at 510 eV. DD-PBE0 has 1/ε∞ = 0.337 of exact exchange, by the film's calculated ε∞, and HISS is a double range-separated hybrid. An even number of electrons was relaxed without spin, and then tested for a lower magnetic state in r²SCAN, but not in the hybrids. \"HSE06, relaxed\" is no single point, but has each structure converged again in HSE06. At each charge DFT relaxed starting structures about the site. Where a first round of those gave a form of the wanted sort, with an even number of electrons, a learned potential proposed more. The lowest form of that sort was taken, which needn't be the lowest in the cell. Where hops were searched, it then settled, step by step, into any lower minimum that it reaches with its charge kept, either over less than 0.2 eV or, if that minimum is no hop away, by a way no higher than its lowest hop. The film wasn't annealed about it. At +1 it's the ion F⁻ at the chosen O's site, or within 2.5 Å of it. At −1, r²SCAN searched for a form that traps two further electrons on metals, of which one lies within 4.2 Å of that site or of the ion. Where there is none, or the level (+1/−1) lies over the conduction edge, it's a shallow donor as far as this search shows, and any such trap is at most metastable. Its starts had the ion at or beside its site, so that form and level are for an ion that has had no time to diffuse away. Parting into a neutral vacancy and a distant ion is often lower, and is estimated apart, where both were calculated. That adds the vacancy's formation energy to that of the added ion that is its cell's lowest in r²SCAN, with no interaction or barrier. Charge 0 wasn't searched, since all three traps of one electron that we tested gave it to the band in a larger cell. A hop moves the defect by over 1.5 Å, or changes which anions are bonded to each other. It keeps its charge all the way, and in r²SCAN has a barrier back of at least 0.15 eV. Ways on which the charge leaves for a band weren't aimed at, and don't count. A move of under 2.5 Å counts only if the ion both loses a metal and gains one. Changing places with an O was hardly searched. A hop may only cross the void that it's in, and leaving that can take several times as much, so the lowest doesn't show how mobile it is. Its hops were aimed at places between the film's atoms. Most leave its own site vacant, though an O may move in. Those by way of a second vacancy, which may be far lower, weren't searched. A hop's barrier is r²SCAN's highest saddle over the start, with no zero-point energy or correction for images. Where it has several, those within 0.1 eV of that one were tested too, and some lower ones, as where its prefactor is large. Its rate adds the waiting time over any of them that lengthens the wait by a quarter or more in some method. An untested one may still be the slowest. A rate is along that one way, and counts no time in any minimum but the start. A hop's end may fall further. A single hop may be undone, so these aren't the activation energies of diffusion. Climbing-image nudged elastic bands (NEBs) ran towards the likeliest neighbouring minima. A saddle was sought at each hump, and any that converged was relaxed down both sides, until saddles, or NEBs with no hump, joined the two ends, or a few rounds had run. The lowest hops found are given, with each sort of end in turn. Rates are from harmonic transition-state theory with quantum modes and no thermal expansion, times Skodje and Truhlar's tunnelling factor for a parabolic barrier. A prefactor is one saddle's rate divided by exp(−barrier/kT), so it includes the zero-point energy, which the barrier leaves out. Every method's rate has r²SCAN's prefactor, in which any other mode within 15 cm⁻¹ of zero counts as 15. The modes are the whole cell's, at the lower cutoff. Structures and charges are r²SCAN's. A way that was still unjoined after a few rounds of NEBs was dropped, unless those put it under every joined hop, in which case more were run. In, Ga and Zn count as bonded to O, F or N within 2.65, 2.35 and 2.5 Å, and to Cl within 0.35 more. Two anions are bonded within 2.1 Å, or 2.3 with Cl. A metal's count of O leaves out an added O₂. Its bond to O is broken or made if it passes that length by 0.15 Å on both sides.", "film's_making": "The film is modelled by 8 cubic, periodic and stoichiometric cells of 168 atoms, with no surface and no hydrogen of their own. A learned potential cooled each from a melt, at 10 K/ps from 1,900 to 700 K, in a swollen box that it then released, which left it less dense, with wider voids. r²SCAN relaxed the cells to zero pressure, though a cube keeps a shear stress of about 1 GPa, and aged them: it put a vacancy (neutral, and +2) or a proton at each O, or a hydride beside each metal atom, relaxed, undid that and relaxed again, and kept any form that was over 0.04 eV lower with no O–O or metal–metal bond. A wider search can still find lower ones. A sputtered or ALD film isn't made so, and its structure may differ.", "known_errors": "At 14 sites of seven such defects in two compositions, r²SCAN's search was repeated with about twice the starts and paths. Two, of F and Cl in an O's place, found lower starts and hadn't ended. Of the others' 14 lowest barriers, eight stayed within 0.05 eV, and six fell, by 3 to 23%, so a lower hop is often missed. Converged again in cells four times as large, in r²SCAN at the lower cutoff, 13 barriers moved by 0.06 eV (root mean square; 4% of their mean), and one of them by about 20%. Another, which moves 26 atoms, didn't converge there. At the same structures, 94 r²SCAN barriers, none of them O₂'s, differed in VASP by 0.05 eV (root mean square; 4% of their mean), and the oxide ion's by 9%. Against the RPA at the same structures, 131 barriers of F, Cl, N₂ and the oxide ion differed by 8% in r²SCAN, 4% in HSE06, 5% in DD-PBE0 and 14% in HISS (root mean squares, over their mean of 1.3 eV). These defects' prefactors weren't tested, and nor was the harmonic approximation.", "lab_check": "We know of no measured barrier or rate that is surely this defect's, so these values are unchecked.", "cell": {"atoms": "In24 Ga24 Zn24 O96", "side_Å": 13.98, "film's_density_g/cm³": 4.75}, "site": "cell 8, site 99 (In2GaZn), an O that was chosen at random, apart from its cell's others, though its defect then led to a lower form of the cell", "charges": [{"charge": "+1", "start": {"it_is": "a fluoride ion", "its_anions": [{"atom": "F", "its_metals_(and_how_many_O_each_has)": "Ga at 1.96 Å (3 O), In at 2.20 Å (5 O), In at 2.56 Å (5 O)", "Bader_charge_e": -0.8}]}, "search": "18 relaxations at neighbouring places, 10 NEBs and 9 saddles, some of which may be the same", "hops": [{"hop": "F moves to another place", "its_move_Å": 3.85, "its_metals": {"kept": "none", "lost": "In2Ga", "gained": "InGa"}, "from_its_site_at_the_start_and_the_end_Å": [0.3, 3.8], "an_O_ends_within_1_Å_of_where_it_was": false, "saddles_on_the_way": 2, "film's_change": {"furthest_move": "F by 3.85 Å", "move_over_0.5_Å": "1 F and 1 O", "bonds_broken": "1 In–O", "bonds_made": "1 Zn–O"}, "saddle": {"its_unstable_mode_moves_most": "F", "its_anions": [{"atom": "F", "its_metals_(and_how_many_O_each_has)": "In at 2.08 Å (4 O), In at 2.56 Å (5 O)", "Bader_charge_e": -0.8}], "atoms_within_3.5_Å_of_the_moving_F_xyz": "F 0.00 0.00 0.00; In 0.92 -1.80 -0.52; O -0.88 0.44 -2.31; In -1.92 1.52 -0.74; Zn 0.78 2.31 1.01; Ga 0.59 1.66 -2.05; O -0.09 2.62 -0.66; O 1.53 0.91 2.13; O 1.20 -2.23 1.41; O -2.46 1.10 1.21; O -0.81 -2.64 -1.27; O 2.96 -0.82 -0.42; In 2.76 -0.77 1.83; Ga -2.52 -0.40 2.26", "imaginary_wavenumber_cm⁻¹": 77}, "end": {"it_is": "a fluoride ion", "its_anions": [{"atom": "F", "its_metals_(and_how_many_O_each_has)": "Ga at 1.98 Å (4 O), In at 2.10 Å (4 O)", "Bader_charge_e": -0.79}]}, "end_over_the_start_eV": {"r²SCAN": 2.04, "HSE06": 2.01, "DD-PBE0": 2.02, "HISS": 2.09, "HSE06, relaxed": 2.01}, "barrier_eV": {"r²SCAN": 2.33, "HSE06": 2.32, "DD-PBE0": 2.34, "HISS": 2.41, "HSE06, relaxed": 2.31}, "barrier's_range_across_methods": {"eV": 0.09, "percent_of_their_mean": 4}, "zero-point_change_eV": 0.0, "rates": {"100 °C": {"prefactor_THz": 8.9, "log10_of_the_rate_per_second": {"r²SCAN": -18.5, "HSE06": -18.4, "DD-PBE0": -18.7, "HISS": -19.6, "HSE06, relaxed": -18.3}, "range_in_decades": 1.3}, "250 °C": {"prefactor_THz": 9.6, "log10_of_the_rate_per_second": {"r²SCAN": -9.4, "HSE06": -9.4, "DD-PBE0": -9.6, "HISS": -10.2, "HSE06, relaxed": -9.3}, "range_in_decades": 0.9}, "400 °C": {"prefactor_THz": 10.0, "log10_of_the_rate_per_second": {"r²SCAN": -4.4, "HSE06": -4.4, "DD-PBE0": -4.5, "HISS": -5.0, "HSE06, relaxed": -4.3}, "range_in_decades": 0.7}}}], "barriers_of_the_other_hops_that_were_found,_in_r²SCAN_at_the_lower_cutoff_eV": [2.48, 2.53]}], "note_on_the_runs": "A run of rough relaxations has up to four, with the time of all and the steps of the longest.", "run_times": ["rough r²SCAN relaxations of a search, in our DFT code, 5 runs (168 atoms): 706 to 1,523 s each on 4 vCPUs (AMD EPYC, Intel Xeon).", "rough r²SCAN bands, with their saddles and descents, in our DFT code, 10 runs (168 atoms): 892 to 5,247 s each on 4 vCPUs (AMD EPYC, Intel Xeon).", "r²SCAN saddle search and single point, in our DFT code (168 atoms): 454 s on 8 vCPUs (AMD EPYC 9755).", "single points in HSE06, DD-PBE0, HISS, with the search for lower states, in our DFT code, 2 runs (168 atoms): 44 to 46 s each on one H100.", "HSE06 saddle search and single point, in our DFT code (168 atoms): 46 s on one H100.", "r²SCAN relaxation and single point, in our DFT code (168 atoms): 356 s on 8 vCPUs (AMD EPYC 9755).", "HSE06 relaxation and single point, in our DFT code (168 atoms): 25 s on one H100.", "the whole cell's rough r²SCAN force constants, by finite differences, in our DFT code, 2 runs (168 atoms): 252 to 263 s each on one H100."]}